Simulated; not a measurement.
{"formula": "CsInBr4", "space_group": "Pnma", "property": "Bader charges", "method": {"name": "r²SCAN+rVV10, with Bader's analysis of the density", "program": "our DFT code", "known_error": "In our tests on over 100 crystals, our DFT code's and VASP's mean charges of an element differed by 0.01 e in the median, and by about 0.3 e at most, in perchlorates, where our DFT code's match a calculation with all the electrons."}, "notes": ["A Bader charge is not an oxidation state: in a salt it's usually smaller, and in an alloy it also counts how the atoms share the space.", "Our own script averages the atoms' charges, and gives any maximum of the density on a bond between two like atoms of a non-metal or metalloid to those atoms.", "The remaining notes are on the crystal's structure and ground state.", "The gap of a halide in r²SCAN+rVV10 is typically 25 to 35% too narrow, by our tests."], "caution": "The crystal's structure or ground state is in some doubt; see the notes after the results.", "values": {"mean_charges_e": {"Cs": 0.88, "In": 1.46, "Br": -0.58}, "mean_basin_volumes_Å3": {"Cs": 42.0, "In": 18.7, "Br": 43.5}}, "structure": {"cell": {"a": 12.083, "b": 7.692, "c": 10.161}, "sites": [["Cs", "4c", 0.1831, 0.25, 0.2004], ["In", "4c", 0.0736, 0.25, 0.6878], ["Br", "4c", 0.2565, 0.25, 0.5698], ["Br", "4c", 0.4099, 0.25, 0.9645], ["Br", "8d", 0.0744, 0.5091, 0.8384]], "relaxed_in": "r²SCAN+rVV10", "starting_structure": "a guess, made by putting other elements into another crystal's structure, and relaxing or resizing it with learned potentials"}, "ground_state": {"method": "r²SCAN+rVV10", "program": "our DFT code", "energy_above_hull_meV_per_atom": 41, "magnetic_order": "none"}, "notes_on_the_results": {"notes": ["The remaining notes are on the crystal's structure and ground state.", "The crystal's relaxation moved far from the starting structure.", "Another structure of this formula, one built by analogy with a form of CsTlBr₄, in space group P2_12_12_1, lies 18 meV per atom below the crystal."]}, "run_times": {"this_property": ["Our DFT code, r²SCAN+rVV10 single point with Bader charges (24 atoms, 54 k-points): 35 s on 16 vCPUs (Intel Xeon)."]}}